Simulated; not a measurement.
{"series": "Thermal ALD on HfSi(210) with SiH4 and then H2", "what_changes": "the metal's precursor", "about": "These values are gathered from the members' own records, and the series may have further members that aren't given here. A pair of members is compared in the methods that have both. The methods disagree on it if two put it in opposite orders, each by more than any stated margin, and it's otherwise too close to tell if one is within that margin. Signs are counted likewise. A percentage is null where the mean size is within the margin. Agreement between methods doesn't show that they're right.", "quantities": [{"quantity": "the lowest temperature at which one dose of the precursor by itself leaves a C atom a nm² in broken ligands, in K", "methods_and_checks": ["Our own mean-field simulations of thermal ALD on one face of the film, every 25 °C from 50 to 650 °C, with rate constants from plane-wave DFT: rev-vdW-DF2's structures and vibrations, and each functional's single points. Doses are 10 Pa of the precursor for 2 s and 100 Pa of each co-reactant for 10 s. optB88-vdW is close kin to rev-vdW-DF2, and RPBE has no dispersion, which can give a molecule a false barrier to landing. The model has only the film's own surface and buries free carbon only where a quantity says so, so it can miss the decomposition that ends a real window. It assumes that by-products never return, so that an uphill cycle can run, that a dose of Si or B limits itself, and that just one layer of a compound film can react in a cycle, and mixes freely. It also assumes that H and a co-reactant's own species don't crowd the precursor's, though in DFT's layers they do. Many windows rest on that, so a note gives rev-vdW-DF2's value with shared crowding where it differs. Each cycle has its own list of steps, whose choice can change a carbon-bearing precursor's growth hundreds of times, and decide whether there is any. A full layer can jam, since a step's products need their whole size in it, which can give a false lack of growth. Growth can be very sensitive to those sizes: making one residue 7% smaller cut one cycle's a hundredfold, and giving fragments that differ only in H their own sizes, in place of one, moved some onsets by over 200 K, in several functionals alike. Growth counts as the film's where it's near its composition, the precursor doesn't go on depositing with its residues, and no one foreign solid stays favoured, with over one atom a nm² of its foreign elements on the face, through all the doses (in unlimited growth, the precursor's) of the last cycle, or of most of the last ones where they swing. One usually is after some dose, so a real film may be impure. Growth doesn't count as self-limited where a longer dose of the precursor, or of a co-reactant with Al or Zn, was found to raise the deposit steeply, to several layers. All four functionals put every checked deposition from a halide, a carbonyl or RuO4 too far uphill, by about half of its enthalpy's mean size, so a lack of growth, or etching, may be false even where they agree. This model missed our pass mark against published processes (70% of each outcome right, and temperatures within 50 K, better than guessing their median and 75% in order). So did an earlier version, whose cases guided its changes. It ran at its own doses, on flat faces, and is fitted to no case, but wasn't built blind to any. Growth counted, self-limited or not, at any temperature that the paper tried, unless one foreign solid stayed favoured. The figures are rev-vdW-DF2's. Its new cases are too few for a pass. Of 6 processes that grew the metal, it grew it in 3, but all of those are just old cases with one more dose. In 6 that grew an oxide or a nitride, it grew no metal, but nothing else either. For 7 precursors, its temperatures of decomposition were a mean 219 K from the published ones (42% of the absolute temperature; +162 K with its sign), or 120 K (23%; +40 K) if their carbon can become graphite, against 85 K for guessing their median. Many of the published ones are only upper bounds, and one is disputed. On the old cases, which are no test of the changes, it grew the metal in 19 of the 24 that did (RPBE in 4, and rev-vdW-DF2 in 2 if every adsorbate crowds every other), and wrongly in 3 of the 11 that didn't. It was off by 78 K (16%; +58 K) in 18 lowest reported temperatures of growth, against 47 K for guessing, and by 267 K (50%; +255 K) in 8 of decomposition, or 126 K (24%; +37 K) with graphite, against 86 K. Temperatures outside 50 to 650 °C count as those ends, and without graphite 9 of the 15 precursors didn't decompose below 650 °C. Most of the processes that grew the metal burn the ligands of Ru, Rh or Ir, and none confirms the model's growth from a chloride, or of a silicide or an aluminide. The model also missed our pass mark on published processes for Co, Cu, Ni, Pt, W and four nitrides, with no silicide or aluminide among them. They were listed beforehand, but the model was then changed after runs on closely related cycles, and a few weren't calculated. In rev-vdW-DF2 it grew the metal in 13 of 15 that did (7 if every adsorbate crowds every other, and 4 in RPBE), though two of those were only a Cu precursor's own decomposition. The count stayed at 13 until more of nitrogen's steps were added, which made it 14, but that came after these results had been seen, so the gain is no test. It grew the metal in just 2 of 12 more that had been set aside as poorer tests. It grew a conducting nitride in 2 of 10 that did, and only from 450 °C. Of 28 that gave an oxide, another nitride or nothing, it wrongly grew the conductor in 11 (4 with that crowding), and nothing in 14. With O₂ or O₃ as the only co-reactant, all 12 processes of Co, Cu, Ni and W really gave oxides, but it gave the metal in 7. It was off by a mean 122 K (23% of the absolute temperature; +89 K with its sign) in 11 lowest reported temperatures of growth, most of all on the nitrides, against 79 K for guessing their median. In 11 temperatures of decomposition, many only bounds and none on Cu or Ni, it was off by 264 K (51%; +264 K), or 135 K (26%; +84 K) with graphite, against 66 K. Those figures count as 650 °C the 2 that didn't grow below that, and the 7 that didn't decompose (1 with graphite)."], "members": [{"member": "Hf(CH3)2Cp2", "note": "None up to 923 K in RPBE. Perhaps lower in optB88-vdW. With shared crowding, 373 K. The precursor's carbon has no sink in the model's main runs, so any that stays shuts the face, and limits the growth by assumption. A lack of deposition by the precursor alone, or a window's upper end, is therefore no sign that it's stable. In the other limit, if its carbon can also become graphite with no barrier, which may be too easy, the precursor alone first goes on depositing at 575 °C in rev-vdW-DF2. Only bare C atoms and chains become graphite, so any other fragments can jam the face, and delay that by over 100 K."}, {"member": "Hf(CH3O)(MeCp)2(CH3)", "note": "None up to 923 K in RPBE. Perhaps lower in rev-vdW-DF2. With shared crowding, 373 K. The precursor's carbon has no sink in the model's main runs, so any that stays shuts the face, and limits the growth by assumption. A lack of deposition by the precursor alone, or a window's upper end, is therefore no sign that it's stable. In the other limit, if its carbon can also become graphite with no barrier, which may be too easy, the precursor alone first goes on depositing at 650 °C in rev-vdW-DF2. Only bare C atoms and chains become graphite, so any other fragments can jam the face, and delay that by over 100 K.", "optB88-vdW": 373.0}, {"member": "Hf(N(CH3)2)3Cp", "note": "None up to 923 K in RPBE. Perhaps lower in rev-vdW-DF2. The precursor's carbon has no sink in the model's main runs, so any that stays shuts the face, and limits the growth by assumption. A lack of deposition by the precursor alone, or a window's upper end, is therefore no sign that it's stable. In the other limit, if its carbon can also become graphite with no barrier, which may be too easy, the precursor alone first goes on depositing at 575 °C in rev-vdW-DF2. Only bare C atoms and chains become graphite, so any other fragments can jam the face, and delay that by over 100 K.", "r²SCAN+rVV10": 423.0}, {"member": "Hf(N(CH3)2)4", "note": "None up to 923 K in RPBE. Perhaps lower in rev-vdW-DF2, r²SCAN+rVV10 and optB88-vdW. With shared crowding, 473 K. Any metal from the precursor by itself grows at this compound face's rates, though it would soon cover the face, so such growth may be false. The precursor's carbon has no sink in the model's main runs, so any that stays shuts the face, and limits the growth by assumption. A lack of deposition by the precursor alone, or a window's upper end, is therefore no sign that it's stable. In the other limit, if its carbon can also become graphite with no barrier, which may be too easy, the precursor alone first goes on depositing at 250 °C in rev-vdW-DF2. Only bare C atoms and chains become graphite, so any other fragments can jam the face, and delay that by over 100 K. Near or below the simulated amounts of N*, DFT's layers rebuild the face or react, so their saturation is unsure, and a real face may go on reacting."}, {"member": "HfCp2Cl2", "note": "Perhaps lower in r²SCAN+rVV10 and optB88-vdW. With shared crowding, 373 K. The precursor's carbon has no sink in the model's main runs, so any that stays shuts the face, and limits the growth by assumption. A lack of deposition by the precursor alone, or a window's upper end, is therefore no sign that it's stable. In the other limit, if its carbon can also become graphite with no barrier, which may be too easy, the precursor alone first goes on depositing at 575 °C in rev-vdW-DF2. Only bare C atoms and chains become graphite, so any other fragments can jam the face, and delay that by over 100 K.", "RPBE": 723.0}, {"member": "HfCpCl3", "note": "None up to 923 K in RPBE. Perhaps lower in rev-vdW-DF2, r²SCAN+rVV10 and optB88-vdW. The precursor's carbon has no sink in the model's main runs, so any that stays shuts the face, and limits the growth by assumption. A lack of deposition by the precursor alone, or a window's upper end, is therefore no sign that it's stable. In the other limit, if its carbon can also become graphite with no barrier, which may be too easy, the precursor alone first goes on depositing at 575 °C in rev-vdW-DF2. Only bare C atoms and chains become graphite, so any other fragments can jam the face, and delay that by over 100 K."}]}, {"quantity": "the lowest temperature at which the precursor by itself goes on depositing if its carbon can also become graphite with no barrier, in K", "methods_and_checks": ["Our own mean-field simulations of thermal ALD on one face of the film, every 25 °C from 50 to 650 °C, with rate constants from plane-wave DFT: rev-vdW-DF2's structures and vibrations, and each functional's single points. Doses are 10 Pa of the precursor for 2 s and 100 Pa of each co-reactant for 10 s. optB88-vdW is close kin to rev-vdW-DF2, and RPBE has no dispersion, which can give a molecule a false barrier to landing. The model has only the film's own surface and buries free carbon only where a quantity says so, so it can miss the decomposition that ends a real window. It assumes that by-products never return, so that an uphill cycle can run, that a dose of Si or B limits itself, and that just one layer of a compound film can react in a cycle, and mixes freely. It also assumes that H and a co-reactant's own species don't crowd the precursor's, though in DFT's layers they do. Many windows rest on that, so a note gives rev-vdW-DF2's value with shared crowding where it differs. Each cycle has its own list of steps, whose choice can change a carbon-bearing precursor's growth hundreds of times, and decide whether there is any. A full layer can jam, since a step's products need their whole size in it, which can give a false lack of growth. Growth can be very sensitive to those sizes: making one residue 7% smaller cut one cycle's a hundredfold, and giving fragments that differ only in H their own sizes, in place of one, moved some onsets by over 200 K, in several functionals alike. Growth counts as the film's where it's near its composition, the precursor doesn't go on depositing with its residues, and no one foreign solid stays favoured, with over one atom a nm² of its foreign elements on the face, through all the doses (in unlimited growth, the precursor's) of the last cycle, or of most of the last ones where they swing. One usually is after some dose, so a real film may be impure. Growth doesn't count as self-limited where a longer dose of the precursor, or of a co-reactant with Al or Zn, was found to raise the deposit steeply, to several layers. All four functionals put every checked deposition from a halide, a carbonyl or RuO4 too far uphill, by about half of its enthalpy's mean size, so a lack of growth, or etching, may be false even where they agree. This model missed our pass mark against published processes (70% of each outcome right, and temperatures within 50 K, better than guessing their median and 75% in order). So did an earlier version, whose cases guided its changes. It ran at its own doses, on flat faces, and is fitted to no case, but wasn't built blind to any. Growth counted, self-limited or not, at any temperature that the paper tried, unless one foreign solid stayed favoured. The figures are rev-vdW-DF2's. Its new cases are too few for a pass. Of 6 processes that grew the metal, it grew it in 3, but all of those are just old cases with one more dose. In 6 that grew an oxide or a nitride, it grew no metal, but nothing else either. For 7 precursors, its temperatures of decomposition were a mean 219 K from the published ones (42% of the absolute temperature; +162 K with its sign), or 120 K (23%; +40 K) if their carbon can become graphite, against 85 K for guessing their median. Many of the published ones are only upper bounds, and one is disputed. On the old cases, which are no test of the changes, it grew the metal in 19 of the 24 that did (RPBE in 4, and rev-vdW-DF2 in 2 if every adsorbate crowds every other), and wrongly in 3 of the 11 that didn't. It was off by 78 K (16%; +58 K) in 18 lowest reported temperatures of growth, against 47 K for guessing, and by 267 K (50%; +255 K) in 8 of decomposition, or 126 K (24%; +37 K) with graphite, against 86 K. Temperatures outside 50 to 650 °C count as those ends, and without graphite 9 of the 15 precursors didn't decompose below 650 °C. Most of the processes that grew the metal burn the ligands of Ru, Rh or Ir, and none confirms the model's growth from a chloride, or of a silicide or an aluminide. The model also missed our pass mark on published processes for Co, Cu, Ni, Pt, W and four nitrides, with no silicide or aluminide among them. They were listed beforehand, but the model was then changed after runs on closely related cycles, and a few weren't calculated. In rev-vdW-DF2 it grew the metal in 13 of 15 that did (7 if every adsorbate crowds every other, and 4 in RPBE), though two of those were only a Cu precursor's own decomposition. The count stayed at 13 until more of nitrogen's steps were added, which made it 14, but that came after these results had been seen, so the gain is no test. It grew the metal in just 2 of 12 more that had been set aside as poorer tests. It grew a conducting nitride in 2 of 10 that did, and only from 450 °C. Of 28 that gave an oxide, another nitride or nothing, it wrongly grew the conductor in 11 (4 with that crowding), and nothing in 14. With O₂ or O₃ as the only co-reactant, all 12 processes of Co, Cu, Ni and W really gave oxides, but it gave the metal in 7. It was off by a mean 122 K (23% of the absolute temperature; +89 K with its sign) in 11 lowest reported temperatures of growth, most of all on the nitrides, against 79 K for guessing their median. In 11 temperatures of decomposition, many only bounds and none on Cu or Ni, it was off by 264 K (51%; +264 K), or 135 K (26%; +84 K) with graphite, against 66 K. Those figures count as 650 °C the 2 that didn't grow below that, and the 7 that didn't decompose (1 with graphite)."], "members": [{"member": "Hf(CH3)2Cp2", "note": "No temperature can be given in r²SCAN+rVV10 and RPBE. With shared crowding, 873 K. The precursor's carbon has no sink in the model's main runs, so any that stays shuts the face, and limits the growth by assumption. A lack of deposition by the precursor alone, or a window's upper end, is therefore no sign that it's stable. In the other limit, if its carbon can also become graphite with no barrier, which may be too easy, the precursor alone first goes on depositing at 575 °C in rev-vdW-DF2. Only bare C atoms and chains become graphite, so any other fragments can jam the face, and delay that by over 100 K.", "rev-vdW-DF2": 848.0, "optB88-vdW": 823.0}, {"member": "Hf(CH3O)(MeCp)2(CH3)", "note": "No temperature can be given in r²SCAN+rVV10 and RPBE. The precursor's carbon has no sink in the model's main runs, so any that stays shuts the face, and limits the growth by assumption. A lack of deposition by the precursor alone, or a window's upper end, is therefore no sign that it's stable. In the other limit, if its carbon can also become graphite with no barrier, which may be too easy, the precursor alone first goes on depositing at 650 °C in rev-vdW-DF2. Only bare C atoms and chains become graphite, so any other fragments can jam the face, and delay that by over 100 K.", "rev-vdW-DF2": 923.0, "optB88-vdW": 898.0}, {"member": "Hf(N(CH3)2)3Cp", "note": "No temperature can be given in RPBE. The precursor's carbon has no sink in the model's main runs, so any that stays shuts the face, and limits the growth by assumption. A lack of deposition by the precursor alone, or a window's upper end, is therefore no sign that it's stable. In the other limit, if its carbon can also become graphite with no barrier, which may be too easy, the precursor alone first goes on depositing at 575 °C in rev-vdW-DF2. Only bare C atoms and chains become graphite, so any other fragments can jam the face, and delay that by over 100 K.", "rev-vdW-DF2": 848.0, "r²SCAN+rVV10": 923.0, "optB88-vdW": 798.0}, {"member": "Hf(N(CH3)2)4", "note": "No temperature can be given in RPBE. With shared crowding, 548 K. Any metal from the precursor by itself grows at this compound face's rates, though it would soon cover the face, so such growth may be false. The precursor's carbon has no sink in the model's main runs, so any that stays shuts the face, and limits the growth by assumption. A lack of deposition by the precursor alone, or a window's upper end, is therefore no sign that it's stable. In the other limit, if its carbon can also become graphite with no barrier, which may be too easy, the precursor alone first goes on depositing at 250 °C in rev-vdW-DF2. Only bare C atoms and chains become graphite, so any other fragments can jam the face, and delay that by over 100 K. Near or below the simulated amounts of N*, DFT's layers rebuild the face or react, so their saturation is unsure, and a real face may go on reacting.", "rev-vdW-DF2": 523.0, "r²SCAN+rVV10": 623.0, "optB88-vdW": 548.0}, {"member": "HfCp2Cl2", "note": "No temperature can be given in r²SCAN+rVV10. With shared crowding, 798 K. The precursor's carbon has no sink in the model's main runs, so any that stays shuts the face, and limits the growth by assumption. A lack of deposition by the precursor alone, or a window's upper end, is therefore no sign that it's stable. In the other limit, if its carbon can also become graphite with no barrier, which may be too easy, the precursor alone first goes on depositing at 575 °C in rev-vdW-DF2. Only bare C atoms and chains become graphite, so any other fragments can jam the face, and delay that by over 100 K.", "rev-vdW-DF2": 848.0, "optB88-vdW": 748.0, "RPBE": 823.0}, {"member": "HfCpCl3", "note": "No temperature can be given in r²SCAN+rVV10 and RPBE. The precursor's carbon has no sink in the model's main runs, so any that stays shuts the face, and limits the growth by assumption. A lack of deposition by the precursor alone, or a window's upper end, is therefore no sign that it's stable. In the other limit, if its carbon can also become graphite with no barrier, which may be too easy, the precursor alone first goes on depositing at 575 °C in rev-vdW-DF2. Only bare C atoms and chains become graphite, so any other fragments can jam the face, and delay that by over 100 K.", "rev-vdW-DF2": 848.0, "optB88-vdW": 798.0}], "agreement": {"margin": 25.0, "all methods but RPBE": {"on_each_member's_sign": {"agree": 6, "disagree": 0}, "on_each_pair's_order": {"agree": 9, "disagree": 0, "too_close_to_tell": 6}}, "all methods": {"on_each_member's_sign": {"agree": 6, "disagree": 0}, "on_each_pair's_order": {"agree": 9, "disagree": 0, "too_close_to_tell": 6}}, "optB88-vdW against rev-vdW-DF2": {"on_each_member's_sign": {"agree": 6, "disagree": 0}, "on_each_pair's_order": {"agree": 9, "disagree": 0, "too_close_to_tell": 6}, "mean_difference": -37.5, "mean_absolute_difference_as_percent_of_the_mean_size": 5.7, "mean_absolute_difference_in_changes_between_members_as_percent_of_their_mean_size": 36.2}, "r²SCAN+rVV10 against rev-vdW-DF2": {"on_each_member's_sign": {"agree": 2, "disagree": 0}, "on_each_pair's_order": {"agree": 1, "disagree": 0}, "mean_difference": 87.5, "mean_absolute_difference_as_percent_of_the_mean_size": 12.8, "mean_absolute_difference_in_changes_between_members_as_percent_of_their_mean_size": 7.7}}}, {"quantity": "the width of the film's window of self-limited growth up to 400 °C, in K (25 for each temperature in it)", "methods_and_checks": ["Our own mean-field simulations of thermal ALD on one face of the film, every 25 °C from 50 to 650 °C, with rate constants from plane-wave DFT: rev-vdW-DF2's structures and vibrations, and each functional's single points. Doses are 10 Pa of the precursor for 2 s and 100 Pa of each co-reactant for 10 s. optB88-vdW is close kin to rev-vdW-DF2, and RPBE has no dispersion, which can give a molecule a false barrier to landing. The model has only the film's own surface and buries free carbon only where a quantity says so, so it can miss the decomposition that ends a real window. It assumes that by-products never return, so that an uphill cycle can run, that a dose of Si or B limits itself, and that just one layer of a compound film can react in a cycle, and mixes freely. It also assumes that H and a co-reactant's own species don't crowd the precursor's, though in DFT's layers they do. Many windows rest on that, so a note gives rev-vdW-DF2's value with shared crowding where it differs. Each cycle has its own list of steps, whose choice can change a carbon-bearing precursor's growth hundreds of times, and decide whether there is any. A full layer can jam, since a step's products need their whole size in it, which can give a false lack of growth. Growth can be very sensitive to those sizes: making one residue 7% smaller cut one cycle's a hundredfold, and giving fragments that differ only in H their own sizes, in place of one, moved some onsets by over 200 K, in several functionals alike. Growth counts as the film's where it's near its composition, the precursor doesn't go on depositing with its residues, and no one foreign solid stays favoured, with over one atom a nm² of its foreign elements on the face, through all the doses (in unlimited growth, the precursor's) of the last cycle, or of most of the last ones where they swing. One usually is after some dose, so a real film may be impure. Growth doesn't count as self-limited where a longer dose of the precursor, or of a co-reactant with Al or Zn, was found to raise the deposit steeply, to several layers. All four functionals put every checked deposition from a halide, a carbonyl or RuO4 too far uphill, by about half of its enthalpy's mean size, so a lack of growth, or etching, may be false even where they agree. This model missed our pass mark against published processes (70% of each outcome right, and temperatures within 50 K, better than guessing their median and 75% in order). So did an earlier version, whose cases guided its changes. It ran at its own doses, on flat faces, and is fitted to no case, but wasn't built blind to any. Growth counted, self-limited or not, at any temperature that the paper tried, unless one foreign solid stayed favoured. The figures are rev-vdW-DF2's. Its new cases are too few for a pass. Of 6 processes that grew the metal, it grew it in 3, but all of those are just old cases with one more dose. In 6 that grew an oxide or a nitride, it grew no metal, but nothing else either. For 7 precursors, its temperatures of decomposition were a mean 219 K from the published ones (42% of the absolute temperature; +162 K with its sign), or 120 K (23%; +40 K) if their carbon can become graphite, against 85 K for guessing their median. Many of the published ones are only upper bounds, and one is disputed. On the old cases, which are no test of the changes, it grew the metal in 19 of the 24 that did (RPBE in 4, and rev-vdW-DF2 in 2 if every adsorbate crowds every other), and wrongly in 3 of the 11 that didn't. It was off by 78 K (16%; +58 K) in 18 lowest reported temperatures of growth, against 47 K for guessing, and by 267 K (50%; +255 K) in 8 of decomposition, or 126 K (24%; +37 K) with graphite, against 86 K. Temperatures outside 50 to 650 °C count as those ends, and without graphite 9 of the 15 precursors didn't decompose below 650 °C. Most of the processes that grew the metal burn the ligands of Ru, Rh or Ir, and none confirms the model's growth from a chloride, or of a silicide or an aluminide. The model also missed our pass mark on published processes for Co, Cu, Ni, Pt, W and four nitrides, with no silicide or aluminide among them. They were listed beforehand, but the model was then changed after runs on closely related cycles, and a few weren't calculated. In rev-vdW-DF2 it grew the metal in 13 of 15 that did (7 if every adsorbate crowds every other, and 4 in RPBE), though two of those were only a Cu precursor's own decomposition. The count stayed at 13 until more of nitrogen's steps were added, which made it 14, but that came after these results had been seen, so the gain is no test. It grew the metal in just 2 of 12 more that had been set aside as poorer tests. It grew a conducting nitride in 2 of 10 that did, and only from 450 °C. Of 28 that gave an oxide, another nitride or nothing, it wrongly grew the conductor in 11 (4 with that crowding), and nothing in 14. With O₂ or O₃ as the only co-reactant, all 12 processes of Co, Cu, Ni and W really gave oxides, but it gave the metal in 7. It was off by a mean 122 K (23% of the absolute temperature; +89 K with its sign) in 11 lowest reported temperatures of growth, most of all on the nitrides, against 79 K for guessing their median. In 11 temperatures of decomposition, many only bounds and none on Cu or Ni, it was off by 264 K (51%; +264 K), or 135 K (26%; +84 K) with graphite, against 66 K. Those figures count as 650 °C the 2 that didn't grow below that, and the 7 that didn't decompose (1 with graphite)."], "members": [{"member": "Hf(CH3)2Cp2", "note": "The precursor's carbon has no sink in the model's main runs, so any that stays shuts the face, and limits the growth by assumption. A lack of deposition by the precursor alone, or a window's upper end, is therefore no sign that it's stable. In the other limit, if its carbon can also become graphite with no barrier, which may be too easy, the precursor alone first goes on depositing at 575 °C in rev-vdW-DF2. Only bare C atoms and chains become graphite, so any other fragments can jam the face, and delay that by over 100 K.", "rev-vdW-DF2": 0.0, "r²SCAN+rVV10": 0.0, "optB88-vdW": 0.0, "RPBE": 0.0}, {"member": "Hf(CH3O)(MeCp)2(CH3)", "note": "The precursor's carbon has no sink in the model's main runs, so any that stays shuts the face, and limits the growth by assumption. A lack of deposition by the precursor alone, or a window's upper end, is therefore no sign that it's stable. In the other limit, if its carbon can also become graphite with no barrier, which may be too easy, the precursor alone first goes on depositing at 650 °C in rev-vdW-DF2. Only bare C atoms and chains become graphite, so any other fragments can jam the face, and delay that by over 100 K.", "rev-vdW-DF2": 0.0, "r²SCAN+rVV10": 0.0, "optB88-vdW": 0.0, "RPBE": 0.0}, {"member": "Hf(N(CH3)2)3Cp", "note": "The precursor's carbon has no sink in the model's main runs, so any that stays shuts the face, and limits the growth by assumption. A lack of deposition by the precursor alone, or a window's upper end, is therefore no sign that it's stable. In the other limit, if its carbon can also become graphite with no barrier, which may be too easy, the precursor alone first goes on depositing at 575 °C in rev-vdW-DF2. Only bare C atoms and chains become graphite, so any other fragments can jam the face, and delay that by over 100 K.", "rev-vdW-DF2": 0.0, "r²SCAN+rVV10": 0.0, "optB88-vdW": 0.0, "RPBE": 0.0}, {"member": "Hf(N(CH3)2)4", "note": "Any metal from the precursor by itself grows at this compound face's rates, though it would soon cover the face, so such growth may be false. The precursor's carbon has no sink in the model's main runs, so any that stays shuts the face, and limits the growth by assumption. A lack of deposition by the precursor alone, or a window's upper end, is therefore no sign that it's stable. In the other limit, if its carbon can also become graphite with no barrier, which may be too easy, the precursor alone first goes on depositing at 250 °C in rev-vdW-DF2. Only bare C atoms and chains become graphite, so any other fragments can jam the face, and delay that by over 100 K. Growth counts as self-limited at 450 to 475 and 550 to 650 °C in optB88-vdW, though it's unlimited at a lower temperature. Only thresholds tell the two apart, so it may still rise in step with the dose. Near or below the simulated amounts of N*, DFT's layers rebuild the face or react, so their saturation is unsure, and a real face may go on reacting.", "rev-vdW-DF2": 0.0, "r²SCAN+rVV10": 0.0, "optB88-vdW": 0.0, "RPBE": 0.0}, {"member": "HfBr4", "rev-vdW-DF2": 0.0, "r²SCAN+rVV10": 0.0, "optB88-vdW": 0.0, "RPBE": 0.0}, {"member": "HfCl4", "rev-vdW-DF2": 0.0, "r²SCAN+rVV10": 0.0, "optB88-vdW": 0.0, "RPBE": 0.0}, {"member": "HfCp2Cl2", "note": "The precursor's carbon has no sink in the model's main runs, so any that stays shuts the face, and limits the growth by assumption. A lack of deposition by the precursor alone, or a window's upper end, is therefore no sign that it's stable. In the other limit, if its carbon can also become graphite with no barrier, which may be too easy, the precursor alone first goes on depositing at 575 °C in rev-vdW-DF2. Only bare C atoms and chains become graphite, so any other fragments can jam the face, and delay that by over 100 K.", "rev-vdW-DF2": 0.0, "r²SCAN+rVV10": 0.0, "optB88-vdW": 0.0, "RPBE": 0.0}, {"member": "HfCpCl3", "note": "The precursor's carbon has no sink in the model's main runs, so any that stays shuts the face, and limits the growth by assumption. A lack of deposition by the precursor alone, or a window's upper end, is therefore no sign that it's stable. In the other limit, if its carbon can also become graphite with no barrier, which may be too easy, the precursor alone first goes on depositing at 575 °C in rev-vdW-DF2. Only bare C atoms and chains become graphite, so any other fragments can jam the face, and delay that by over 100 K.", "rev-vdW-DF2": 0.0, "r²SCAN+rVV10": 0.0, "optB88-vdW": 0.0, "RPBE": 0.0}, {"member": "HfF4", "note": "HfF3 leaves as fast as its vapour pressure in the model allows at 575 °C in r²SCAN+rVV10. That rate is an upper bound, and the pressure can be several powers of ten off, so any etching, onset or end of growth there is unsure. In rev-vdW-DF2 HfF4's dose is over 10,000 times its vapour pressure at 50 to 225 °C, so it would probably just condense there. The model doesn't let it, so any growth there may be false.", "rev-vdW-DF2": 0.0, "r²SCAN+rVV10": 0.0, "optB88-vdW": 0.0, "RPBE": 0.0}, {"member": "HfI4", "rev-vdW-DF2": 0.0, "r²SCAN+rVV10": 0.0, "optB88-vdW": 0.0, "RPBE": 0.0}], "agreement": {"margin": 25.0, "all methods but RPBE": {"on_each_member's_sign": {"agree": 0, "disagree": 0, "too_close_to_tell": 10}, "on_each_pair's_order": {"agree": 0, "disagree": 0, "too_close_to_tell": 45}}, "all methods": {"on_each_member's_sign": {"agree": 0, "disagree": 0, "too_close_to_tell": 10}, "on_each_pair's_order": {"agree": 0, "disagree": 0, "too_close_to_tell": 45}}, "r²SCAN+rVV10 against rev-vdW-DF2": {"on_each_member's_sign": {"agree": 0, "disagree": 0, "too_close_to_tell": 10}, "on_each_pair's_order": {"agree": 0, "disagree": 0, "too_close_to_tell": 45}, "mean_difference": 0.0, "mean_absolute_difference_as_percent_of_the_mean_size": null, "mean_absolute_difference_in_changes_between_members_as_percent_of_their_mean_size": null}, "optB88-vdW against rev-vdW-DF2": {"on_each_member's_sign": {"agree": 0, "disagree": 0, "too_close_to_tell": 10}, "on_each_pair's_order": {"agree": 0, "disagree": 0, "too_close_to_tell": 45}, "mean_difference": 0.0, "mean_absolute_difference_as_percent_of_the_mean_size": null, "mean_absolute_difference_in_changes_between_members_as_percent_of_their_mean_size": null}, "RPBE against rev-vdW-DF2": {"on_each_member's_sign": {"agree": 0, "disagree": 0, "too_close_to_tell": 10}, "on_each_pair's_order": {"agree": 0, "disagree": 0, "too_close_to_tell": 45}, "mean_difference": 0.0, "mean_absolute_difference_as_percent_of_the_mean_size": null, "mean_absolute_difference_in_changes_between_members_as_percent_of_their_mean_size": null}}}]}